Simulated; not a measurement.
{"series": "Wet etching by F⁻, with 3 further water molecules: Si–OSiH₃, with F or CH₃ on the centre", "what_changes": "the number of CH₃ groups on the centre", "about": "These values are gathered from the members' own records, and the series may have further members that aren't given here. A pair of members is compared in the methods that have both. The methods disagree on it if two put it in opposite orders, each by more than any stated margin, and it's otherwise too close to tell if one is within that margin. Signs are counted likewise. A percentage is null where the mean size is within the margin. Agreement between methods doesn't show that they're right.", "quantities": [{"quantity": "the free-energy barrier at 25 °C, in kJ/mol, as the largest rise from the separate reactants, their complex or an intermediate", "methods_and_checks": ["Each cluster is a free molecule, whose name gives the bond that breaks after a dash, or as atoms 1 and 2 of its SMILES, and one step's rate isn't a film's etch rate. The functionals' values are def2-TZVPD single points by PySCF 2.15.1, in SMD water unless another continuum is named, on B3LYP-D4's structures, which a learned potential proposed, and with B3LYP-D4's vibrations. Any CCSD(T) is Psi4 1.11's DLPNO, with MP2's correction to the basis limit and ωB97M-V's solvation. The separate reactants are the cluster alone, and the etchant with its waters, each at 1 mol/L but for water, which is pure. Every method's barrier is along the path whose top is the lowest found by ωB97M-V, though it may start from a minimum beside that path, and every method's highest free energy is on that same path, which needn't be the lowest by the other methods. These calculations missed their check against measurements. ωB97M-V's barriers are 13 kJ/mol (17%) off on average for molecules in water, and order 49 of 53 clearly different pairs rightly, but its differences are about as far off as the measured ones are large. Against films' etch rates it's 27 kJ/mol (30%) off for Si, Ge and their compounds, and 44 (54%) too low for metals' oxides. It orders only 24 of 35 clear pairs of films rightly, and wrongly makes nitride faster than silica in dilute HF, and Ge slower than Si in H₂O₂."], "members": [{"member": "SiF₃–OSiH₃", "note": "Associative.", "ωB97M-V": 39.6, "PBE0-D3(BJ)": 36.9, "r²SCAN-D4": 26.5, "LC-ωPBE-D3(BJ)": 34.5, "CCSD(T)": 56.2, "ωB97M-V in C-PCM": 42.7}, {"member": "Si(CH₃)F₂–OSiH₃", "note": "Associative. Its record lists a doubt.", "ωB97M-V": 75.9, "PBE0-D3(BJ)": 75.5, "r²SCAN-D4": 65.7, "LC-ωPBE-D3(BJ)": 85.3, "CCSD(T)": 76.8, "ωB97M-V in C-PCM": 75.9}, {"member": "Si(CH₃)₂F–OSiH₃", "note": "Associative.", "ωB97M-V": 72.0, "PBE0-D3(BJ)": 75.2, "r²SCAN-D4": 64.9, "LC-ωPBE-D3(BJ)": 82.9, "CCSD(T)": 76.3, "ωB97M-V in C-PCM": 71.5}, {"member": "Si(CH₃)₃–OSiH₃", "note": "Associative.", "ωB97M-V": 85.9, "PBE0-D3(BJ)": 95.9, "r²SCAN-D4": 87.7, "LC-ωPBE-D3(BJ)": 97.0, "CCSD(T)": 93.5, "ωB97M-V in C-PCM": 83.8}], "agreement": {"margin": 4.0, "all methods": {"on_each_member's_sign": {"agree": 4, "disagree": 0}, "on_each_pair's_order": {"agree": 5, "disagree": 0, "too_close_to_tell": 1}}, "PBE0-D3(BJ) against ωB97M-V": {"on_each_member's_sign": {"agree": 4, "disagree": 0}, "on_each_pair's_order": {"agree": 5, "disagree": 0, "too_close_to_tell": 1}, "mean_difference": 2.52, "mean_absolute_difference_as_percent_of_the_mean_size": 6.0, "mean_absolute_difference_in_changes_between_members_as_percent_of_their_mean_size": 29.2}, "r²SCAN-D4 against ωB97M-V": {"on_each_member's_sign": {"agree": 4, "disagree": 0}, "on_each_pair's_order": {"agree": 5, "disagree": 0, "too_close_to_tell": 1}, "mean_difference": -7.15, "mean_absolute_difference_as_percent_of_the_mean_size": 11.8, "mean_absolute_difference_in_changes_between_members_as_percent_of_their_mean_size": 33.5}, "LC-ωPBE-D3(BJ) against ωB97M-V": {"on_each_member's_sign": {"agree": 4, "disagree": 0}, "on_each_pair's_order": {"agree": 5, "disagree": 0, "too_close_to_tell": 1}, "mean_difference": 6.57, "mean_absolute_difference_as_percent_of_the_mean_size": 13.4, "mean_absolute_difference_in_changes_between_members_as_percent_of_their_mean_size": 35.1}, "CCSD(T) against ωB97M-V": {"on_each_member's_sign": {"agree": 4, "disagree": 0}, "on_each_pair's_order": {"agree": 5, "disagree": 0, "too_close_to_tell": 1}, "mean_difference": 7.35, "mean_absolute_difference_as_percent_of_the_mean_size": 10.8, "mean_absolute_difference_in_changes_between_members_as_percent_of_their_mean_size": 35.3}, "ωB97M-V in C-PCM against ωB97M-V": {"on_each_member's_sign": {"agree": 4, "disagree": 0}, "on_each_pair's_order": {"agree": 5, "disagree": 0, "too_close_to_tell": 1}, "mean_difference": 0.125, "mean_absolute_difference_as_percent_of_the_mean_size": 2.1, "mean_absolute_difference_in_changes_between_members_as_percent_of_their_mean_size": 11.3}}}, {"quantity": "the path's highest free energy above the separate reactants at 25 °C, in kJ/mol", "methods_and_checks": ["Each cluster is a free molecule, whose name gives the bond that breaks after a dash, or as atoms 1 and 2 of its SMILES, and one step's rate isn't a film's etch rate. The functionals' values are def2-TZVPD single points by PySCF 2.15.1, in SMD water unless another continuum is named, on B3LYP-D4's structures, which a learned potential proposed, and with B3LYP-D4's vibrations. Any CCSD(T) is Psi4 1.11's DLPNO, with MP2's correction to the basis limit and ωB97M-V's solvation. The separate reactants are the cluster alone, and the etchant with its waters, each at 1 mol/L but for water, which is pure. Every method's barrier is along the path whose top is the lowest found by ωB97M-V, though it may start from a minimum beside that path, and every method's highest free energy is on that same path, which needn't be the lowest by the other methods. These calculations missed their check against measurements. ωB97M-V's barriers are 13 kJ/mol (17%) off on average for molecules in water, and order 49 of 53 clearly different pairs rightly, but its differences are about as far off as the measured ones are large. Against films' etch rates it's 27 kJ/mol (30%) off for Si, Ge and their compounds, and 44 (54%) too low for metals' oxides. It orders only 24 of 35 clear pairs of films rightly, and wrongly makes nitride faster than silica in dilute HF, and Ge slower than Si in H₂O₂."], "members": [{"member": "SiF₃–OSiH₃", "ωB97M-V": 27.0, "PBE0-D3(BJ)": 30.9, "r²SCAN-D4": 24.1, "LC-ωPBE-D3(BJ)": 31.2, "CCSD(T)": 30.1, "ωB97M-V in C-PCM": 32.9}, {"member": "Si(CH₃)F₂–OSiH₃", "ωB97M-V": 75.9, "PBE0-D3(BJ)": 75.5, "r²SCAN-D4": 65.7, "LC-ωPBE-D3(BJ)": 85.3, "CCSD(T)": 76.8, "ωB97M-V in C-PCM": 75.9}, {"member": "Si(CH₃)₂F–OSiH₃", "ωB97M-V": 72.0, "PBE0-D3(BJ)": 75.2, "r²SCAN-D4": 64.9, "LC-ωPBE-D3(BJ)": 82.9, "CCSD(T)": 76.3, "ωB97M-V in C-PCM": 71.5}, {"member": "Si(CH₃)₃–OSiH₃", "ωB97M-V": 85.9, "PBE0-D3(BJ)": 95.9, "r²SCAN-D4": 87.7, "LC-ωPBE-D3(BJ)": 97.0, "CCSD(T)": 93.5, "ωB97M-V in C-PCM": 83.8}], "agreement": {"margin": 4.0, "all methods": {"on_each_member's_sign": {"agree": 4, "disagree": 0}, "on_each_pair's_order": {"agree": 5, "disagree": 0, "too_close_to_tell": 1}}, "PBE0-D3(BJ) against ωB97M-V": {"on_each_member's_sign": {"agree": 4, "disagree": 0}, "on_each_pair's_order": {"agree": 5, "disagree": 0, "too_close_to_tell": 1}, "mean_difference": 4.17, "mean_absolute_difference_as_percent_of_the_mean_size": 6.7, "mean_absolute_difference_in_changes_between_members_as_percent_of_their_mean_size": 17.7}, "r²SCAN-D4 against ωB97M-V": {"on_each_member's_sign": {"agree": 4, "disagree": 0}, "on_each_pair's_order": {"agree": 5, "disagree": 0, "too_close_to_tell": 1}, "mean_difference": -4.6, "mean_absolute_difference_as_percent_of_the_mean_size": 8.4, "mean_absolute_difference_in_changes_between_members_as_percent_of_their_mean_size": 22.3}, "LC-ωPBE-D3(BJ) against ωB97M-V": {"on_each_member's_sign": {"agree": 4, "disagree": 0}, "on_each_pair's_order": {"agree": 5, "disagree": 0, "too_close_to_tell": 1}, "mean_difference": 8.9, "mean_absolute_difference_as_percent_of_the_mean_size": 13.7, "mean_absolute_difference_in_changes_between_members_as_percent_of_their_mean_size": 12.3}, "CCSD(T) against ωB97M-V": {"on_each_member's_sign": {"agree": 4, "disagree": 0}, "on_each_pair's_order": {"agree": 5, "disagree": 0, "too_close_to_tell": 1}, "mean_difference": 3.97, "mean_absolute_difference_as_percent_of_the_mean_size": 6.1, "mean_absolute_difference_in_changes_between_members_as_percent_of_their_mean_size": 11.8}, "ωB97M-V in C-PCM against ωB97M-V": {"on_each_member's_sign": {"agree": 4, "disagree": 0}, "on_each_pair's_order": {"agree": 5, "disagree": 0, "too_close_to_tell": 1}, "mean_difference": 0.825, "mean_absolute_difference_as_percent_of_the_mean_size": 3.3, "mean_absolute_difference_in_changes_between_members_as_percent_of_their_mean_size": 13.6}}}]}